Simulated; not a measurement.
{"formula": "Sc3AgAl3Sn2", "space_group": "P-62m", "property": "orbital make-up of the electronic states", "method": {"name": "r²SCAN, with Löwdin's projections of the states", "program": "our DFT code", "known_error": "In our tests on 61 crystals, our DFT code and VASP agreed within 0.05 eV on a centre and 1 point on a share nine times in ten, but another choice of orbitals often changes a share by 10 to 60% of itself, and typically moves a centre by 0.1 eV, or by 0.3 for an early metal's d and 0.7 for a metal's p."}, "notes": ["Our DFT code projects the states on free atoms' orbitals, made orthogonal by Löwdin's method, and our own script averages over energy, so counts and shares are approximate.", "A shell's centre is the mean energy of the middle 80% of its filled states, over all its element's atoms, and its marks are the means around their 10% and 90% points. Its count includes its share of the bonds, so a formally empty shell has one too.", "Energies are from the Fermi level, and states are counted down to −12 eV, or −17 for Sc 3d, Al 3p, Sn 5s and Sn 5p. A shell may have gaps between its marks, so its centre is a mean and needn't be a level. Weight in a distant band can pull a mark far out, and the centre too.", "Densities of states are of both spins, and are converged to about 5%, except beside narrow peaks and in dips. Those at the Fermi level are averaged over about 0.1 eV, so beside a steep edge they take in its tail.", "The rest of the states lies in shells that aren't named, such as most elements' outer s, or in no orbital, as between the atoms. Most metals' empty p shells aren't projected on, so their neighbours' counts and shares take in part of that weight.", "The d shell of Sc is wide enough to take in part of the neighbours' states, so its weight in the filled states and at the Fermi level can be too high.", "These states are calculated without spin–orbit coupling, which would split Sn 5p."], "values": {"filled_shells": {"Sc 3d": {"electrons_per_atom": 1.9, "centre_eV": -1.92, "lower_mark_eV": -5.8, "upper_mark_eV": -0.2}, "Ag 4d": {"electrons_per_atom": 9.7, "centre_eV": -6.4, "lower_mark_eV": -7.0, "upper_mark_eV": -5.4}, "Al 3p": {"electrons_per_atom": 2.4, "centre_eV": -3.71, "lower_mark_eV": -8.2, "upper_mark_eV": -1.0}, "Sn 5s": {"electrons_per_atom": 1.3, "centre_eV": -8.33, "lower_mark_eV": -9.9, "upper_mark_eV": -4.1}, "Sn 5p": {"electrons_per_atom": 3.1, "centre_eV": -3.23, "lower_mark_eV": -6.2, "upper_mark_eV": -1.3}}, "states_at_the_fermi_level_per_eV_per_atom": 0.46, "mean_states_per_eV_per_atom_in_ranges_from_the_fermi_level": {"−1.5 to 0 eV": 0.36, "−0.3 to 0 eV": 0.51, "0 to 0.3 eV": 0.49, "0 to 1.5 eV": 0.74}, "shares_at_the_fermi_level_percent": {"Sc 3d": 61, "Al 3p": 15, "Sn 5p": 10, "Ag 4d": 2, "Sn 5s": 1, "the rest": 11}, "states_at_the_fermi_level_per_eV_per_atom_of_its_element": {"Sc 3d": 0.83, "Ag 4d": 0.099, "Al 3p": 0.2, "Sn 5s": 0.02, "Sn 5p": 0.22}}, "structure": {"cell": {"a": 7.071, "c": 4.179}, "sites": [["Sc", "3f", 0.4015, 0, 0], ["Ag", "1a", 0, 0, 0], ["Al", "3g", 0.7671, 0, 0.5], ["Sn", "2d", "1/3", "2/3", 0.5]], "relaxed_in": "r²SCAN", "starting_structure": "a guess, made by putting other elements into a known structure and scaling its cell"}, "ground_state": {"method": "r²SCAN", "program": "our DFT code", "energy_above_hull_meV_per_atom": 68, "magnetic_order": "none"}, "notes_on_the_results": {"notes": ["Within 1.5 eV of the Fermi level the density of states, per eV and atom and averaged over about 0.1 eV, is highest (1.27) at +1.40 eV. Within 1.5 eV of the Fermi level it is lowest (0.17) at −0.90 eV."]}, "run_times": {"this_property": ["Our DFT code, r²SCAN single point with density of states (9 atoms, 324 k-points, 1,936-point k-mesh for the density of states): 25 s on 16 vCPUs (Intel Xeon)."]}}